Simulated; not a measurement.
{"series": "Paramagnetic pairs with Hf on a site of Si in β-Si₃N₄, at the charge 0", "what_changes": "its partner (a small v is a vacancy)", "about": "These values are gathered from the members' own records, and the series may have further members that aren't given here. A pair of members is compared in the methods that have both. The methods disagree on it if two put it in opposite orders, each by more than any stated margin, and it's otherwise too close to tell if one is within that margin. Signs are counted likewise. A percentage is null where the mean size is within the margin. Agreement between methods doesn't show that they're right.", "quantities": [{"quantity": "the principal hyperfine coupling of ¹⁴N, for the shell and along the axis where it's largest in HSE06, in MHz", "methods_and_checks": ["These are calculated by DFT in VASP, in HSE06, a dielectric-dependent PBE0, r²SCAN and PBEsol, all at HSE06's static structure, with no spin–orbit coupling. Even in the hybrids, a small isotropic part can be off by tens of per cent or more for that reason, as each record's tests on radicals show. Each cell has one k-point. For the same spin density a coupling goes as 1/S. Against measured couplings, HSE06's median error in size was 7% for nuclei other than transition-metal guests' own, which passed our check, and 39% for those, which missed it: d³ and d⁵ ions were too small, and the d⁷ and d⁸ ions of Co, Ni and Cu too large."], "members": [{"member": "Al_Si, S = 1/2", "HSE06": 86.7, "DD-PBE0": 86.5, "r²SCAN": 98.5, "PBEsol": 55.5}, {"member": "B_Si, S = 1/2", "HSE06": 94.8, "DD-PBE0": 94.6, "r²SCAN": 108.0, "PBEsol": 63.1}, {"member": "O_N, S = 1/2", "note": "on site 1 of N's 2 kinds (3 Si at a mean 1.73 Å in the crystal); never the lowest charge", "HSE06": 22.4, "DD-PBE0": 22.5, "r²SCAN": 25.8, "PBEsol": 22.0}, {"member": "P_Si, S = 1/2", "note": "never the lowest charge", "HSE06": 42.5, "DD-PBE0": 42.7, "r²SCAN": 46.2, "PBEsol": 40.6}, {"member": "Si_N, S = 1/2", "note": "on site 2 of N's 2 kinds (3 Si at a mean 1.74 Å in the crystal)", "HSE06": 15.2, "DD-PBE0": 15.3, "r²SCAN": 16.5, "PBEsol": 14.4}, {"member": "v_N, S = 1/2", "note": "on site 1 of N's 2 kinds (3 Si at a mean 1.73 Å in the crystal)", "HSE06": 39.7, "DD-PBE0": 39.8, "r²SCAN": 42.3, "PBEsol": 35.7}], "agreement": {"margin": 1.0, "all methods": {"on_each_member's_sign": {"agree": 6, "disagree": 0}, "on_each_pair's_order": {"agree": 15, "disagree": 0}}, "DD-PBE0 against HSE06": {"on_each_member's_sign": {"agree": 6, "disagree": 0}, "on_each_pair's_order": {"agree": 15, "disagree": 0}, "mean_difference": 0.0167, "mean_absolute_difference_as_percent_of_the_mean_size": 0.3, "mean_absolute_difference_in_changes_between_members_as_percent_of_their_mean_size": 0.5}, "r²SCAN against HSE06": {"on_each_member's_sign": {"agree": 6, "disagree": 0}, "on_each_pair's_order": {"agree": 15, "disagree": 0}, "mean_difference": 6.0, "mean_absolute_difference_as_percent_of_the_mean_size": 11.9, "mean_absolute_difference_in_changes_between_members_as_percent_of_their_mean_size": 14.7}, "PBEsol against HSE06": {"on_each_member's_sign": {"agree": 6, "disagree": 0}, "on_each_pair's_order": {"agree": 15, "disagree": 0}, "mean_difference": -11.7, "mean_absolute_difference_as_percent_of_the_mean_size": 23.2, "mean_absolute_difference_in_changes_between_members_as_percent_of_their_mean_size": 42.1}}}, {"quantity": "the principal hyperfine coupling of ²⁹Si, for the shell and along the axis where it's largest in HSE06, in MHz", "methods_and_checks": ["These are calculated by DFT in VASP, in HSE06, a dielectric-dependent PBE0, r²SCAN and PBEsol, all at HSE06's static structure, with no spin–orbit coupling. Even in the hybrids, a small isotropic part can be off by tens of per cent or more for that reason, as each record's tests on radicals show. Each cell has one k-point. For the same spin density a coupling goes as 1/S. Against measured couplings, HSE06's median error in size was 7% for nuclei other than transition-metal guests' own, which passed our check, and 39% for those, which missed it: d³ and d⁵ ions were too small, and the d⁷ and d⁸ ions of Co, Ni and Cu too large."], "members": [{"member": "Al_Si, S = 1/2", "HSE06": 25.8, "DD-PBE0": 25.8, "r²SCAN": 24.4, "PBEsol": 16.8}, {"member": "B_Si, S = 1/2", "HSE06": 24.6, "DD-PBE0": 24.6, "r²SCAN": 23.4, "PBEsol": 16.3}, {"member": "O_N, S = 1/2", "note": "on site 1 of N's 2 kinds (3 Si at a mean 1.73 Å in the crystal); never the lowest charge", "HSE06": -61.6, "DD-PBE0": -61.7, "r²SCAN": -65.4, "PBEsol": -64.3}, {"member": "P_Si, S = 1/2", "note": "never the lowest charge", "HSE06": -70.1, "DD-PBE0": -70.2, "r²SCAN": -76.9, "PBEsol": -76.3}, {"member": "Si_N, S = 1/2", "note": "on site 2 of N's 2 kinds (3 Si at a mean 1.74 Å in the crystal)", "HSE06": -210.0, "DD-PBE0": -209.0, "r²SCAN": -243.0, "PBEsol": -228.0}, {"member": "v_N, S = 1/2", "note": "on site 1 of N's 2 kinds (3 Si at a mean 1.73 Å in the crystal)", "HSE06": -397.0, "DD-PBE0": -399.0, "r²SCAN": -397.0, "PBEsol": -369.0}], "agreement": {"margin": 1.0, "all methods": {"on_each_member's_sign": {"agree": 6, "disagree": 0}, "on_each_pair's_order": {"agree": 14, "disagree": 0, "too_close_to_tell": 1}}, "DD-PBE0 against HSE06": {"on_each_member's_sign": {"agree": 6, "disagree": 0}, "on_each_pair's_order": {"agree": 15, "disagree": 0}, "mean_difference": -0.2, "mean_absolute_difference_as_percent_of_the_mean_size": 0.4, "mean_absolute_difference_in_changes_between_members_as_percent_of_their_mean_size": 0.5}, "r²SCAN against HSE06": {"on_each_member's_sign": {"agree": 6, "disagree": 0}, "on_each_pair's_order": {"agree": 14, "disagree": 0, "too_close_to_tell": 1}, "mean_difference": -7.7, "mean_absolute_difference_as_percent_of_the_mean_size": 5.9, "mean_absolute_difference_in_changes_between_members_as_percent_of_their_mean_size": 6.5}, "PBEsol against HSE06": {"on_each_member's_sign": {"agree": 6, "disagree": 0}, "on_each_pair's_order": {"agree": 14, "disagree": 0, "too_close_to_tell": 1}, "mean_difference": -2.7, "mean_absolute_difference_as_percent_of_the_mean_size": 9.1, "mean_absolute_difference_in_changes_between_members_as_percent_of_their_mean_size": 8.9}}}]}